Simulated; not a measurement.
{"series": "Single impacts of Br at 25 eV on a rearranged form of bare β-Si₃N₄(0001), along the normal", "what_changes": "the aim", "about": "These values are gathered from the members' own records, and the series may have further members that aren't given here. A pair of members is compared in the methods that have both. The methods disagree on it if two put it in opposite orders, each by more than any stated margin, and it's otherwise too close to tell if one is within that margin. Signs are counted likewise. A percentage is null where the mean size is within the margin. Agreement between methods doesn't show that they're right.", "quantities": [{"quantity": "the share of its energy that the projectile takes away, in %", "methods_and_checks": ["Each value is from one trajectory of a neutral atom into a slab at rest, by Born–Oppenheimer dynamics in VASP in the functional that is named. It hasn't been checked against measurements. The periodic cells are small, which can change what leaves and the damage. Such cells were tested against much larger ones with Ar, on a learned potential. Where either cell lost an atom off its top, both lost as many in about 70%. The counts of broken bonds differed by 28% of their mean. Bonds are judged by distance."], "members": [{"member": "a point 0.1 Å from the highest Si atom", "note": "In r²SCAN: The Br stays, and once relaxed lies 1.1 Å above the host's top, bonded to 1 Si (2.15 Å). Nothing leaves within 286 fs. Once relaxed, atoms of the slab that have moved by over 1 Å: 1 Si and 1 N (the deepest began 0.7 Å beneath the host's top). The furthest move is 2.85 Å. Bonds between its remaining atoms that are broken: 2 Si–N. New ones: 1 Si–N (1.85 Å).", "r²SCAN": 0.0}, {"member": "point 1 of an evenly scattered sequence", "note": "In r²SCAN: The Br stays, and once relaxed lies 1.9 Å above the host's top, bonded to 1 Si (2.16 Å). Nothing leaves within 609 fs. Once relaxed, atoms of the slab that have moved by over 1 Å: 1 Si (it began 0.7 Å beneath the host's top). The furthest move is 1.16 Å. Bonds between its remaining atoms that are broken: 1 Si–N. New ones: none. Its own record lists a doubt.", "r²SCAN": 0.0}]}, {"quantity": "the projectile's greatest depth beneath the host's highest atom, in Å", "methods_and_checks": ["Each value is from one trajectory of a neutral atom into a slab at rest, by Born–Oppenheimer dynamics in VASP in the functional that is named. It hasn't been checked against measurements."], "members": [{"member": "a point 0.1 Å from the highest Si atom", "r²SCAN": 0.24}, {"member": "point 1 of an evenly scattered sequence", "note": "Its own record lists a doubt.", "r²SCAN": 0.88}]}, {"quantity": "the greatest kinetic energy of any of the slab's atoms, in eV", "methods_and_checks": ["Each value is from one trajectory of a neutral atom into a slab at rest, by Born–Oppenheimer dynamics in VASP in the functional that is named. It hasn't been checked against measurements."], "members": [{"member": "a point 0.1 Å from the highest Si atom", "r²SCAN": 9.35}, {"member": "point 1 of an evenly scattered sequence", "note": "Its own record lists a doubt.", "r²SCAN": 5.94}]}, {"quantity": "the potential energy at the step with the greatest force on the projectile, in eV", "methods_and_checks": ["Single points in VASP on structures from one r²SCAN trajectory for each member, counted from the slab at rest and the projectile far away. All the methods share those structures, and what an impact leaves is partly chance, so their agreement doesn't make a jump between members a trend. No such energy has been checked against a measurement."], "members": [{"member": "a point 0.1 Å from the highest Si atom", "r²SCAN": 9.64, "r²SCAN+rVV10": 9.48, "PBEsol": 9.11, "RPBE": 10.34}, {"member": "point 1 of an evenly scattered sequence", "note": "Its own record lists a doubt.", "r²SCAN": 10.3, "r²SCAN+rVV10": 10.08, "PBEsol": 9.5, "RPBE": 11.02}], "agreement": {"margin": 0.2, "all methods": {"on_each_member's_sign": {"agree": 2, "disagree": 0}, "on_each_pair's_order": {"agree": 1, "disagree": 0}}, "r²SCAN+rVV10 against r²SCAN": {"on_each_member's_sign": {"agree": 2, "disagree": 0}, "on_each_pair's_order": {"agree": 1, "disagree": 0}, "mean_difference": -0.19, "mean_absolute_difference_as_percent_of_the_mean_size": 1.9, "mean_absolute_difference_in_changes_between_members_as_percent_of_their_mean_size": 9.1}, "PBEsol against r²SCAN": {"on_each_member's_sign": {"agree": 2, "disagree": 0}, "on_each_pair's_order": {"agree": 1, "disagree": 0}, "mean_difference": -0.665, "mean_absolute_difference_as_percent_of_the_mean_size": 6.7, "mean_absolute_difference_in_changes_between_members_as_percent_of_their_mean_size": 40.9}, "RPBE against r²SCAN": {"on_each_member's_sign": {"agree": 2, "disagree": 0}, "on_each_pair's_order": {"agree": 1, "disagree": 0}, "mean_difference": 0.71, "mean_absolute_difference_as_percent_of_the_mean_size": 7.1, "mean_absolute_difference_in_changes_between_members_as_percent_of_their_mean_size": 3.0}}}, {"quantity": "the lasting energy of the relaxed slab and of all that left it, in eV", "methods_and_checks": ["Single points in VASP on structures from one r²SCAN trajectory for each member, counted from the slab at rest and the projectile far away. All the methods share those structures, and what an impact leaves is partly chance, so their agreement doesn't make a jump between members a trend. No such energy has been checked against a measurement. The periodic cells are small, which can change what leaves and the damage. Such cells were tested against much larger ones with Ar, on a learned potential. Where either cell lost an atom off its top, both lost as many in about 70%. The counts of broken bonds differed by 28% of their mean. Bonds are judged by distance."], "members": [{"member": "a point 0.1 Å from the highest Si atom", "r²SCAN": -0.53, "r²SCAN+rVV10": -0.61, "PBEsol": -0.21, "RPBE": -0.05}, {"member": "point 1 of an evenly scattered sequence", "note": "Its own record lists a doubt.", "r²SCAN": -1.83, "r²SCAN+rVV10": -1.9, "PBEsol": -1.75, "RPBE": -1.57}], "agreement": {"margin": 0.3, "all methods": {"on_each_member's_sign": {"agree": 1, "disagree": 0, "too_close_to_tell": 1}, "on_each_pair's_order": {"agree": 1, "disagree": 0}}, "r²SCAN+rVV10 against r²SCAN": {"on_each_member's_sign": {"agree": 2, "disagree": 0}, "on_each_pair's_order": {"agree": 1, "disagree": 0}, "mean_difference": -0.075, "mean_absolute_difference_as_percent_of_the_mean_size": 6.4, "mean_absolute_difference_in_changes_between_members_as_percent_of_their_mean_size": 0.8}, "PBEsol against r²SCAN": {"on_each_member's_sign": {"agree": 1, "disagree": 0, "too_close_to_tell": 1}, "on_each_pair's_order": {"agree": 1, "disagree": 0}, "mean_difference": 0.2, "mean_absolute_difference_as_percent_of_the_mean_size": 16.9, "mean_absolute_difference_in_changes_between_members_as_percent_of_their_mean_size": 18.5}, "RPBE against r²SCAN": {"on_each_member's_sign": {"agree": 1, "disagree": 0, "too_close_to_tell": 1}, "on_each_pair's_order": {"agree": 1, "disagree": 0}, "mean_difference": 0.37, "mean_absolute_difference_as_percent_of_the_mean_size": 31.4, "mean_absolute_difference_in_changes_between_members_as_percent_of_their_mean_size": 16.9}}}]}